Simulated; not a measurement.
{"film": "amorphous Ga–Zn oxide (Ga:Zn = 2:1)", "defect": "an oxygen vacancy", "series": "Oxygen vacancies in amorphous Ga–Zn oxide (Ga:Zn = 2:1), from site to site", "method": "Plane-wave PAW DFT in our DFT code, at the one k-point (¼, ¼, ¼) and at the film's own fixed lattice. r²SCAN found the structures, with the middle of a smooth cutoff at 330 eV in the searches and then at 540 eV. HSE06, DD-PBE0 and HISS are single points at those structures, at 510 eV. DD-PBE0 has 1/ε∞ = 0.313 of exact exchange, by the film's calculated ε∞, and HISS is a double range-separated hybrid. An even number of electrons was relaxed without spin, and then tested for a lower magnetic state in r²SCAN, but in the hybrids only at saddles with a narrow gap. \"HSE06, relaxed\" is no single point, but has each structure converged again in HSE06. At each charge DFT relaxed starting structures about the site, and for a full shell that stayed there a learned potential proposed more. The lowest form at the site was taken, which needn't be the lowest in the cell. Where hops were searched, it then settled, step by step, into any lower minimum that it reaches with its electrons kept, either over less than 0.2 eV or, if that minimum is no hop away, by a way no higher than its lowest hop. Values are for the settled form unless they say otherwise. A vacancy lies at that O site of the perfect film which is left over when all O are matched to those by the least movement, so it can move while trapped electrons stay on some of the same metals. An ionised one often settles at another site, and its main level then includes that move. Annealing, which wasn't done, would let an ionised one find lower sites and the glass close up further about it, and so raise its levels. A hop moves an O or H by over 1.5 Å to another site, or changes what an H is bonded to. It keeps any trapped electrons at every minimum and saddle on its way, and in r²SCAN has a barrier back of at least 0.15 eV. Its barrier is r²SCAN's highest saddle over the start, with no zero-point energy or correction for images. Where it has several, those within 0.1 eV of that one were tested too, and some lower ones, as where its prefactor is large. Its rate adds the waiting time over any of them that lengthens the wait by a quarter or more in some method. An untested one may still be the slowest. A rate is along that one way, and counts no time in any minimum but the start. A hop's end may fall further. A single hop may be undone, so these aren't the activation energies of diffusion. Climbing-image nudged elastic bands (NEBs) ran towards the likeliest neighbouring minima. A saddle was sought at each hump, and any that converged was relaxed down both sides, until saddles, or NEBs with no hump, joined the two ends, or a few rounds had run. The lowest hops found are given, with each sort of end in turn. Rates are from harmonic transition-state theory with quantum modes and no thermal expansion, times Skodje and Truhlar's tunnelling factor for a parabolic barrier. A prefactor is one saddle's rate divided by exp(−barrier/kT), so it includes the zero-point energy, which the barrier leaves out. Every method's rate has r²SCAN's prefactor, in which any other mode within 15 cm⁻¹ of zero counts as 15. The modes are the whole cell's, at the lower cutoff. Structures and charges are r²SCAN's. In, Ga and Zn count as bonded to O within 2.65, 2.35 and 2.5 Å, and to H within 2.45, 2.2 and 2.25. A bond to O is broken or made if it passes that by 0.15 Å on both sides. Coordinates are in Å from the O, the vacant site, the H or the middle of two H.", "film's_making": "The film is modelled by 8 cubic, periodic and stoichiometric cells of 168 atoms, with no surface and no hydrogen of their own. A learned potential cooled each from a melt, at 10 K/ps from 1,900 to 700 K, at no pressure. r²SCAN relaxed the cells to zero pressure, though a cube keeps a shear stress of about 1 GPa, and aged them: it put a vacancy (neutral, and +2) or a proton at each O, or a hydride beside each metal atom, relaxed, undid that and relaxed again, and kept any form that was over 0.04 eV lower with no O–O or metal–metal bond. A wider search can still find lower ones. A sputtered or ALD film isn't made so, and its structure may differ.", "known_errors": "At 34 sites r²SCAN's search was repeated with twice the effort and another seed. Of their 50 lowest barriers, 37 stayed within 0.05 eV. The rest moved by a median of 24%, and three several-fold, mostly as the defect began in another form. At the full cutoff and with opposite finite differences, 12 hops' r²SCAN prefactors moved by 0.08 of a decade (root mean square; 20%), but the harmonic approximation itself wasn't tested. Converged again in cells eight times as large, in r²SCAN at the lower cutoff, 61 barriers moved by 0.10 eV (root mean square; 12% of their mean), and most where the defect rearranges the film widely. Nine more had saddles whose filled level lay over r²SCAN's conduction edge or within 0.3 eV of it, and at least four of those ionised. Even with their electrons kept at the defect, the nine fell by 25% on average (17% in HSE06 at those structures), and two by over 75%. At the same structures, 31 r²SCAN barriers differed in VASP by 0.05 eV (root mean square; 6%). Against the RPA at the same structures, 36 barriers of defects with H were on average 12% lower in r²SCAN, and 7 to 8% in HSE06 and DD-PBE0, while HISS's scattered by 12%. For 24 of bare vacancies, the root mean square difference was 5% in HSE06 and DD-PBE0, 10% in r²SCAN and 14% in HISS. ", "lab_check": "We found no measured barrier or rate that is known to be this defect's, so these values are unchecked. Models of films' anneals and transistors' drift that were built on like calculations have missed their tests against measurements.", "cell": {"atoms": "Ga48 Zn24 O96", "side_Å": 12.83, "film's_density_g/cm³": 5.08}, "site": "cell 1, site 101 (Ga2Zn), an O that was chosen at random, apart from its cell's others", "charges": [{"charge": "+2", "start": {"vacant_O_site_in_the_perfect_film": {"its_metals_(and_how_many_O_each_has)": "Ga at 1.84 Å (4 O), Ga at 1.86 Å (4 O), Zn at 1.99 Å (4 O)", "Bader_charge_e": -1.31, "electron's_potential_energy_over_the_mean_at_O_eV": 0.02}}, "search": "11 relaxations at neighbouring places, 17 NEBs and 18 saddles", "hops": [{"hop": "the vacancy moves", "saddles_on_the_way": 3, "film's_change": {"furthest_move": "O by 2.20 Å", "move_over_0.5_Å": "3 O, 2 Ga and 2 Zn", "bonds_broken": "2 Ga–O and 1 Zn–O", "bonds_made": "2 Ga–O and 2 Zn–O"}, "saddle": {"its_unstable_mode_moves_most": "O", "moving_O's_metals": "Ga at 1.76 Å (3 O), Ga at 1.78 Å (4 O)", "atoms_within_3.5_Å_of_the_moving_O_xyz": "O 0.00 0.00 0.00; Ga -1.63 0.38 -0.54; Ga 1.54 0.71 0.52; O -1.76 -0.85 -1.82; O 2.67 0.31 -0.92; O -2.66 0.61 0.89; Ga -0.26 -1.91 -2.20; O 1.50 2.55 0.91; O 2.30 0.15 2.08; O 1.36 -1.32 -2.68; Zn -2.58 -1.12 1.93; O 0.12 -3.30 -1.03", "imaginary_wavenumber_cm⁻¹": 63}, "end": {"metals_about_the_emptied_site": "Ga3"}, "end_over_the_start_eV": {"r²SCAN": 0.05, "HSE06": 0.09, "DD-PBE0": 0.21, "HISS": 0.32, "HSE06, relaxed": 0.09}, "barrier_eV": {"r²SCAN": 0.28, "HSE06": 0.34, "DD-PBE0": 0.44, "HISS": 0.52, "HSE06, relaxed": 0.35}, "barrier's_range_across_methods": {"eV": 0.23, "percent_of_their_mean": 61}, "zero-point_change_eV": -0.07, "other_saddles_that_slow_it": [{"over_r²SCAN's_highest_eV": {"r²SCAN": -0.03, "HSE06": -0.03, "DD-PBE0": -0.07, "HISS": -0.11}, "imaginary_wavenumber_cm⁻¹": 61, "zero-point_change_eV": -0.04, "prefactor_THz": {"100 °C": 29.0, "250 °C": 25.0, "400 °C": 24.0}}, {"over_r²SCAN's_highest_eV": {"r²SCAN": -0.09, "HSE06": -0.09, "DD-PBE0": -0.14, "HISS": -0.16}, "imaginary_wavenumber_cm⁻¹": 103, "zero-point_change_eV": -0.04, "prefactor_THz": {"100 °C": 13.0, "250 °C": 11.0, "400 °C": 10.0}}], "rates": {"100 °C": {"prefactor_THz": 77.0, "log10_of_the_rate_per_second": {"r²SCAN": 9.7, "HSE06": 8.8, "DD-PBE0": 7.9, "HISS": 6.9, "HSE06, relaxed": 8.8}, "range_in_decades": 2.8}, "250 °C": {"prefactor_THz": 58.0, "log10_of_the_rate_per_second": {"r²SCAN": 10.6, "HSE06": 10.0, "DD-PBE0": 9.4, "HISS": 8.7, "HSE06, relaxed": 10.0}, "range_in_decades": 1.9}, "400 °C": {"prefactor_THz": 52.0, "log10_of_the_rate_per_second": {"r²SCAN": 11.1, "HSE06": 10.6, "DD-PBE0": 10.1, "HISS": 9.6, "HSE06, relaxed": 10.6}, "range_in_decades": 1.4}}, "notes": ["Its rates count the other saddles given too, while the barrier and the prefactor beside them are those of r²SCAN's highest alone. A height over it is from single points at both saddles, as the search left them, with spin tested only at a narrow gap. Relaxed HSE06 takes HSE06's."]}, {"hop": "the vacancy moves", "saddles_on_the_way": 1, "at_the_highest": "a rearrangement on the way", "film's_change": {"furthest_move": "O by 3.30 Å", "move_over_0.5_Å": "3 O, 3 Ga and 4 Zn", "bonds_broken": "5 Ga–O and 3 Zn–O", "bonds_made": "4 Ga–O and 3 Zn–O"}, "saddle": {"its_unstable_mode_moves_most": "Ga", "moving_O's_metals": "Ga at 1.79 Å (4 O), Ga at 1.88 Å (4 O)", "atoms_within_3.5_Å_of_the_moving_O_xyz": "O 0.00 0.00 0.00; Ga -0.62 -1.66 0.28; Ga -1.34 1.25 0.40; Ga 2.31 -0.63 0.00; Ga 1.12 2.24 -0.55; O 0.28 1.65 -2.04; O 1.65 -1.45 1.49; O 2.47 1.19 0.20; O -0.24 2.71 0.60; O -2.38 -1.55 -0.44; Zn 1.58 0.20 2.50; Zn 0.33 0.09 -3.12; O -1.31 -2.15 1.93; O -2.30 1.05 2.00; O -2.92 1.28 -0.57; O -0.01 -3.21 -0.43", "imaginary_wavenumber_cm⁻¹": 53}, "end": {"metals_about_the_emptied_site": "Ga2Zn"}, "end_over_the_start_eV": {"r²SCAN": -1.79, "HSE06": -1.86, "DD-PBE0": -1.8, "HISS": -1.85, "HSE06, relaxed": -1.86}, "barrier_eV": {"r²SCAN": 0.8, "HSE06": 0.78, "DD-PBE0": 0.84, "HISS": 0.89, "HSE06, relaxed": 0.78}, "barrier's_range_across_methods": {"eV": 0.11, "percent_of_their_mean": 13}, "zero-point_change_eV": -0.05, "rates": {"100 °C": {"prefactor_THz": 720.0, "log10_of_the_rate_per_second": {"r²SCAN": 4.0, "HSE06": 4.3, "DD-PBE0": 3.5, "HISS": 2.9, "HSE06, relaxed": 4.4}, "range_in_decades": 1.5}, "250 °C": {"prefactor_THz": 670.0, "log10_of_the_rate_per_second": {"r²SCAN": 7.1, "HSE06": 7.3, "DD-PBE0": 6.7, "HISS": 6.3, "HSE06, relaxed": 7.3}, "range_in_decades": 1.1}, "400 °C": {"prefactor_THz": 650.0, "log10_of_the_rate_per_second": {"r²SCAN": 8.8, "HSE06": 9.0, "DD-PBE0": 8.5, "HISS": 8.2, "HSE06, relaxed": 9.0}, "range_in_decades": 0.8}}}, {"hop": "the vacancy moves", "saddles_on_the_way": 1, "film's_change": {"furthest_move": "O by 1.86 Å", "move_over_0.5_Å": "5 O, 1 Ga and 2 Zn", "bonds_broken": "2 Ga–O and 2 Zn–O", "bonds_made": "1 Ga–O and 3 Zn–O"}, "saddle": {"its_unstable_mode_moves_most": "O", "moving_O's_metals": "Ga at 1.79 Å (4 O), Ga at 1.82 Å (5 O)", "atoms_within_3.5_Å_of_the_moving_O_xyz": "O 0.00 0.00 0.00; Ga 1.01 -0.88 1.20; Ga -1.10 1.42 0.28; O -2.26 -0.18 1.46; Zn -1.64 -0.36 -2.13; O -2.37 1.01 -1.02; O 2.57 0.64 0.91; O 0.18 2.82 0.27; O -0.26 -1.87 2.22; O 2.22 -1.87 0.25; Ga 1.85 2.40 0.87; Zn -0.96 -0.26 3.03; O -0.28 0.20 -3.32; Ga -2.58 -1.92 1.12", "imaginary_wavenumber_cm⁻¹": 77}, "end": {"metals_about_the_emptied_site": "Ga3Zn"}, "end_over_the_start_eV": {"r²SCAN": 0.53, "HSE06": 0.56, "DD-PBE0": 0.65, "HISS": 0.74, "HSE06, relaxed": 0.55}, "barrier_eV": {"r²SCAN": 0.81, "HSE06": 0.84, "DD-PBE0": 0.9, "HISS": 0.96, "HSE06, relaxed": 0.83}, "barrier's_range_across_methods": {"eV": 0.15, "percent_of_their_mean": 17}, "zero-point_change_eV": -0.03, "rates": {"100 °C": {"prefactor_THz": 33.0, "log10_of_the_rate_per_second": {"r²SCAN": 2.5, "HSE06": 2.2, "DD-PBE0": 1.3, "HISS": 0.6, "HSE06, relaxed": 2.3}, "range_in_decades": 2.0}, "250 °C": {"prefactor_THz": 31.0, "log10_of_the_rate_per_second": {"r²SCAN": 5.7, "HSE06": 5.4, "DD-PBE0": 4.8, "HISS": 4.3, "HSE06, relaxed": 5.5}, "range_in_decades": 1.4}, "400 °C": {"prefactor_THz": 30.0, "log10_of_the_rate_per_second": {"r²SCAN": 7.4, "HSE06": 7.2, "DD-PBE0": 6.7, "HISS": 6.3, "HSE06, relaxed": 7.2}, "range_in_decades": 1.1}}}]}, {"charge": "0", "start": {"vacant_O_site_in_the_perfect_film": {"its_metals_(and_how_many_O_each_has)": "Ga at 1.84 Å (4 O), Ga at 1.86 Å (4 O), Zn at 1.99 Å (4 O)", "Bader_charge_e": -1.31, "electron's_potential_energy_over_the_mean_at_O_eV": 0.02}, "trapped_electrons": {"of_the_highest_filled_level": "Ga with 3 O has 19% (and gains 0.62 e), Ga with 3 O has 18% (and gains 0.61 e)", "closest_of_those_metals": "Ga–Ga at 2.60 Å, against 3.14 in the perfect film"}}, "search": "12 relaxations at neighbouring places, 18 NEBs and 27 saddles", "ionising": "It can give electrons to the conduction band. In r²SCAN the lowest such way found has its top 1.49 eV over the start. That is only an upper bound, and has no rate, since the band lies well over its true edge at this k-point.", "hops": [{"hop": "the vacancy moves", "saddles_on_the_way": 1, "film's_change": {"furthest_move": "O by 1.65 Å", "move_over_0.5_Å": "1 O and 2 Ga", "bonds_broken": "1 Ga–O", "bonds_made": "1 Ga–O"}, "saddle": {"its_unstable_mode_moves_most": "O", "moving_O's_metals": "Ga at 1.81 Å (4 O), Ga at 1.83 Å (3 O)", "atoms_within_3.5_Å_of_the_moving_O_xyz": "O 0.00 0.00 0.00; Ga 0.84 -1.54 0.44; Ga -1.27 1.05 0.81; Ga -1.93 -1.27 -0.50; O -0.73 -2.53 0.39; O 1.89 -1.80 -1.07; O 2.17 1.31 -1.52; O -1.84 0.23 2.51; O 1.63 -1.72 2.04; Ga 2.44 -0.40 -2.14; Ga 2.68 1.89 0.14; O -0.99 2.80 1.49; Zn -2.66 1.54 -1.31", "imaginary_wavenumber_cm⁻¹": 182}, "end": {"trapped_electrons": {"of_the_highest_filled_level": "Ga with 3 O has 23% (and gains 0.76 e), Zn with 3 O has 19% (and gains 0.38 e)", "closest_of_those_metals": "Ga–Zn at 2.46 Å, against 3.34 in the perfect film"}, "metals_about_the_emptied_site": "Ga3"}, "end_over_the_start_eV": {"r²SCAN": 0.92, "HSE06": 0.93, "DD-PBE0": 0.98, "HISS": 1.08, "HSE06, relaxed": 0.93}, "barrier_eV": {"r²SCAN": 1.18, "HSE06": 1.19, "DD-PBE0": 1.26, "HISS": 1.37, "HSE06, relaxed": 1.19}, "barrier's_range_across_methods": {"eV": 0.19, "percent_of_their_mean": 16}, "zero-point_change_eV": -0.03, "rates": {"100 °C": {"prefactor_THz": 14.0, "log10_of_the_rate_per_second": {"r²SCAN": -2.8, "HSE06": -3.0, "DD-PBE0": -3.8, "HISS": -5.4, "HSE06, relaxed": -3.0}, "range_in_decades": 2.6}, "250 °C": {"prefactor_THz": 13.0, "log10_of_the_rate_per_second": {"r²SCAN": 1.8, "HSE06": 1.6, "DD-PBE0": 1.0, "HISS": -0.1, "HSE06, relaxed": 1.6}, "range_in_decades": 1.8}, "400 °C": {"prefactor_THz": 12.0, "log10_of_the_rate_per_second": {"r²SCAN": 4.3, "HSE06": 4.2, "DD-PBE0": 3.7, "HISS": 2.8, "HSE06, relaxed": 4.2}, "range_in_decades": 1.4}}}]}], "note_on_the_runs": "A run of rough relaxations has up to four, with the time of all and the steps of the longest.", "run_times": ["rough r²SCAN relaxations of a search, in our DFT code, 6 runs (167 atoms): 400 to 1,928 s each on 4 vCPUs (AMD EPYC, Intel Xeon).", "rough r²SCAN bands, with their saddles and descents, in our DFT code, 35 runs (167 atoms): 201 to 3,750 s each on 4 vCPUs (AMD EPYC, Intel Xeon).", "r²SCAN saddle search and single point, in our DFT code, 5 runs (167 atoms): 397 to 543 s each on 8 vCPUs (Intel Xeon).", "single points in HSE06, DD-PBE0, HISS, with the search for lower states, in our DFT code, 8 runs (167 atoms): 39 to 68 s each on one H100.", "HSE06 saddle search and single point, in our DFT code, 4 runs (167 atoms): 29 to 37 s each on one H100.", "r²SCAN relaxation and single point, in our DFT code, 4 runs (167 atoms): 142 to 512 s each on 8 vCPUs (AMD EPYC, Intel Xeon).", "HSE06 relaxation and single point, in our DFT code, 4 runs (167 atoms): 22 to 34 s each on one H100.", "the whole cell's rough r²SCAN force constants, by finite differences, in our DFT code, 8 runs (167 atoms): 156 to 187 s each on one H100.", "single points in r²SCAN, HSE06, DD-PBE0, HISS, with the search for lower states, in our DFT code, 3 runs (167 atoms): 38 to 43 s each on one H100."]}